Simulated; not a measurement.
{"series": "Thermal ALD from Ir(C2H4)2Cp and HCOOH", "what_changes": "the film or its face", "about": "These values are gathered from the members' own records, and the series may have further members that aren't given here. A pair of members is compared in the methods that have both. The methods disagree on it if two put it in opposite orders, each by more than any stated margin, and it's otherwise too close to tell if one is within that margin. Signs are counted likewise. A percentage is null where the mean size is within the margin. Agreement between methods doesn't show that they're right.", "quantities": [{"quantity": "the lowest temperature at which the film grows, limited or not, in K", "methods_and_checks": ["Our own mean-field simulations of thermal ALD on one face of the film, every 25 °C from 50 to 650 °C, with rate constants from plane-wave DFT: rev-vdW-DF2's structures and vibrations, and each functional's single points. Doses are 10 Pa of the precursor for 2 s and 100 Pa of each co-reactant for 10 s. optB88-vdW is close kin to rev-vdW-DF2, and RPBE has no dispersion, which can give a molecule a false barrier to landing. The model has only the film's own surface and buries free carbon only where a quantity says so, so it can miss the decomposition that ends a real window. It assumes that by-products never return, so that an uphill cycle can run, that a dose of Si or B limits itself, and that just one layer of a compound film can react in a cycle, and mixes freely. It also assumes that H and a co-reactant's own species don't crowd the precursor's, though in DFT's layers they do. Many windows rest on that, so a note gives rev-vdW-DF2's value with shared crowding where it differs. Each cycle has its own list of steps, whose choice can change a carbon-bearing precursor's growth hundreds of times, and decide whether there is any. A full layer can jam, since a step's products need their whole size in it, which can give a false lack of growth. Growth can be very sensitive to those sizes: making one residue 7% smaller cut one cycle's a hundredfold, and giving fragments that differ only in H their own sizes, in place of one, moved some onsets by over 200 K, in several functionals alike. Growth counts as the film's where it's near its composition, the precursor doesn't go on depositing with its residues, and no one foreign solid stays favoured, with over one atom a nm² of its foreign elements on the face, through all the doses (in unlimited growth, the precursor's) of the last cycle, or of most of the last ones where they swing. One usually is after some dose, so a real film may be impure. Growth doesn't count as self-limited where a longer dose of the precursor, or of a co-reactant with Al or Zn, was found to raise the deposit steeply, to several layers. All four functionals put every checked deposition from a halide, a carbonyl or RuO4 too far uphill, by about half of its enthalpy's mean size, so a lack of growth, or etching, may be false even where they agree. This model missed our pass mark against published processes (70% of each outcome right, and temperatures within 50 K, better than guessing their median and 75% in order). So did an earlier version, whose cases guided its changes. It ran at its own doses, on flat faces, and is fitted to no case, but wasn't built blind to any. Growth counted, self-limited or not, at any temperature that the paper tried, unless one foreign solid stayed favoured. The figures are rev-vdW-DF2's. Its new cases are too few for a pass. Of 6 processes that grew the metal, it grew it in 3, but all of those are just old cases with one more dose. In 6 that grew an oxide or a nitride, it grew no metal, but nothing else either. For 7 precursors, its temperatures of decomposition were a mean 219 K from the published ones (42% of the absolute temperature; +162 K with its sign), or 120 K (23%; +40 K) if their carbon can become graphite, against 85 K for guessing their median. Many of the published ones are only upper bounds, and one is disputed. On the old cases, which are no test of the changes, it grew the metal in 19 of the 24 that did (RPBE in 4, and rev-vdW-DF2 in 2 if every adsorbate crowds every other), and wrongly in 3 of the 11 that didn't. It was off by 78 K (16%; +58 K) in 18 lowest reported temperatures of growth, against 47 K for guessing, and by 267 K (50%; +255 K) in 8 of decomposition, or 126 K (24%; +37 K) with graphite, against 86 K. Temperatures outside 50 to 650 °C count as those ends, and without graphite 9 of the 15 precursors didn't decompose below 650 °C. Most of the processes that grew the metal burn the ligands of Ru, Rh or Ir, and none confirms the model's growth from a chloride, or of a silicide or an aluminide. The model also missed our pass mark on published processes for Co, Cu, Ni, Pt, W and four nitrides, with no silicide or aluminide among them. They were listed beforehand, but the model was then changed after runs on closely related cycles, and a few weren't calculated. In rev-vdW-DF2 it grew the metal in 13 of 15 that did (7 if every adsorbate crowds every other, and 4 in RPBE), though two of those were only a Cu precursor's own decomposition. The count stayed at 13 until more of nitrogen's steps were added, which made it 14, but that came after these results had been seen, so the gain is no test. It grew the metal in just 2 of 12 more that had been set aside as poorer tests. It grew a conducting nitride in 2 of 10 that did, and only from 450 °C. Of 28 that gave an oxide, another nitride or nothing, it wrongly grew the conductor in 11 (4 with that crowding), and nothing in 14. With O₂ or O₃ as the only co-reactant, all 12 processes of Co, Cu, Ni and W really gave oxides, but it gave the metal in 7. It was off by a mean 122 K (23% of the absolute temperature; +89 K with its sign) in 11 lowest reported temperatures of growth, most of all on the nitrides, against 79 K for guessing their median. In 11 temperatures of decomposition, many only bounds and none on Cu or Ni, it was off by 264 K (51%; +264 K), or 135 K (26%; +84 K) with graphite, against 66 K. Those figures count as 650 °C the 2 that didn't grow below that, and the 7 that didn't decompose (1 with graphite)."], "members": [{"member": "Ir(100)", "note": "None up to 923 K in RPBE. With shared crowding, 898 K. The cycles already deposit from 573 K in rev-vdW-DF2 (solid C), 623 K in r²SCAN+rVV10 (solid C) and 573 K in optB88-vdW (solid C), and only the favouring of that solid keeps this from counting. How much of it would form wasn't calculated. The precursor's carbon has no sink in the model's main runs, so any that stays shuts the face, and limits the growth by assumption. A lack of deposition by the precursor alone, or a window's upper end, is therefore no sign that it's stable. In the other limit, if its carbon can also become graphite with no barrier, which may be too easy, the precursor alone first goes on depositing at 250 °C in rev-vdW-DF2. Only bare C atoms and chains become graphite, so any other fragments can jam the face, and delay that by over 100 K. At 350 °C in r²SCAN+rVV10 the cycles don't settle, but swing, and their mean is given. Such swings need the model's uniform layer, and may not be real.", "rev-vdW-DF2": 798.0, "r²SCAN+rVV10": 898.0, "optB88-vdW": 798.0}, {"member": "Ir(111)", "note": "None up to 923 K in RPBE. With shared crowding, 673 K. The cycles already deposit from 673 K in rev-vdW-DF2 (solid C), 748 K in r²SCAN+rVV10 (solid C) and 673 K in optB88-vdW (solid C), and only the favouring of that solid keeps this from counting. How much of it would form wasn't calculated. The precursor's carbon has no sink in the model's main runs, so any that stays shuts the face, and limits the growth by assumption. A lack of deposition by the precursor alone, or a window's upper end, is therefore no sign that it's stable. In the other limit, if its carbon can also become graphite with no barrier, which may be too easy, the precursor alone first goes on depositing at 400 °C in rev-vdW-DF2. Only bare C atoms and chains become graphite, so any other fragments can jam the face, and delay that by over 100 K.", "rev-vdW-DF2": 698.0, "r²SCAN+rVV10": 798.0, "optB88-vdW": 698.0}, {"member": "Ir(211)", "note": "None up to 923 K in RPBE. With shared crowding, 823 K. The cycles already deposit from 348 K in rev-vdW-DF2 (solid C), 648 K in r²SCAN+rVV10 (solid C), 323 K in optB88-vdW (solid C) and 773 K in RPBE (solid C), and only the favouring of that solid keeps this from counting. How much of it would form wasn't calculated. In the model all sites are alike, and each fragment and top has the best place that was found, so on this face every site can act as the step's edge, and the terraces have no paths of their own. As the precursor lands, a ligand already lets go of much of its hold on the metal, so its binding includes that, and its first barriers aren't those of the whole molecule. Whether a search finds such a form is partly chance, and can make similar precursors' binding differ by over 2 eV. The precursor's carbon has no sink in the model's main runs, so any that stays shuts the face, and limits the growth by assumption. A lack of deposition by the precursor alone, or a window's upper end, is therefore no sign that it's stable. In the other limit, if its carbon can also become graphite with no barrier, which may be too easy, the precursor alone first goes on depositing at 400 °C in rev-vdW-DF2. Only bare C atoms and chains become graphite, so any other fragments can jam the face, and delay that by over 100 K. ", "rev-vdW-DF2": 698.0, "r²SCAN+rVV10": 723.0, "optB88-vdW": 698.0}], "agreement": {"margin": 25.0, "all methods": {"on_each_member's_sign": {"agree": 3, "disagree": 0}, "on_each_pair's_order": {"agree": 2, "disagree": 0, "too_close_to_tell": 1}}, "r²SCAN+rVV10 against rev-vdW-DF2": {"on_each_member's_sign": {"agree": 3, "disagree": 0}, "on_each_pair's_order": {"agree": 2, "disagree": 0, "too_close_to_tell": 1}, "mean_difference": 75.0, "mean_absolute_difference_as_percent_of_the_mean_size": 10.3, "mean_absolute_difference_in_changes_between_members_as_percent_of_their_mean_size": 75.0}, "optB88-vdW against rev-vdW-DF2": {"on_each_member's_sign": {"agree": 3, "disagree": 0}, "on_each_pair's_order": {"agree": 2, "disagree": 0, "too_close_to_tell": 1}, "mean_difference": 0.0, "mean_absolute_difference_as_percent_of_the_mean_size": 0.0, "mean_absolute_difference_in_changes_between_members_as_percent_of_their_mean_size": 0.0}}}, {"quantity": "the lowest temperature at which one dose of the precursor by itself leaves a C atom a nm² in broken ligands, in K", "methods_and_checks": ["Our own mean-field simulations of thermal ALD on one face of the film, every 25 °C from 50 to 650 °C, with rate constants from plane-wave DFT: rev-vdW-DF2's structures and vibrations, and each functional's single points. Doses are 10 Pa of the precursor for 2 s and 100 Pa of each co-reactant for 10 s. optB88-vdW is close kin to rev-vdW-DF2, and RPBE has no dispersion, which can give a molecule a false barrier to landing. The model has only the film's own surface and buries free carbon only where a quantity says so, so it can miss the decomposition that ends a real window. It assumes that by-products never return, so that an uphill cycle can run, that a dose of Si or B limits itself, and that just one layer of a compound film can react in a cycle, and mixes freely. It also assumes that H and a co-reactant's own species don't crowd the precursor's, though in DFT's layers they do. Many windows rest on that, so a note gives rev-vdW-DF2's value with shared crowding where it differs. Each cycle has its own list of steps, whose choice can change a carbon-bearing precursor's growth hundreds of times, and decide whether there is any. A full layer can jam, since a step's products need their whole size in it, which can give a false lack of growth. Growth can be very sensitive to those sizes: making one residue 7% smaller cut one cycle's a hundredfold, and giving fragments that differ only in H their own sizes, in place of one, moved some onsets by over 200 K, in several functionals alike. Growth counts as the film's where it's near its composition, the precursor doesn't go on depositing with its residues, and no one foreign solid stays favoured, with over one atom a nm² of its foreign elements on the face, through all the doses (in unlimited growth, the precursor's) of the last cycle, or of most of the last ones where they swing. One usually is after some dose, so a real film may be impure. Growth doesn't count as self-limited where a longer dose of the precursor, or of a co-reactant with Al or Zn, was found to raise the deposit steeply, to several layers. All four functionals put every checked deposition from a halide, a carbonyl or RuO4 too far uphill, by about half of its enthalpy's mean size, so a lack of growth, or etching, may be false even where they agree. This model missed our pass mark against published processes (70% of each outcome right, and temperatures within 50 K, better than guessing their median and 75% in order). So did an earlier version, whose cases guided its changes. It ran at its own doses, on flat faces, and is fitted to no case, but wasn't built blind to any. Growth counted, self-limited or not, at any temperature that the paper tried, unless one foreign solid stayed favoured. The figures are rev-vdW-DF2's. Its new cases are too few for a pass. Of 6 processes that grew the metal, it grew it in 3, but all of those are just old cases with one more dose. In 6 that grew an oxide or a nitride, it grew no metal, but nothing else either. For 7 precursors, its temperatures of decomposition were a mean 219 K from the published ones (42% of the absolute temperature; +162 K with its sign), or 120 K (23%; +40 K) if their carbon can become graphite, against 85 K for guessing their median. Many of the published ones are only upper bounds, and one is disputed. On the old cases, which are no test of the changes, it grew the metal in 19 of the 24 that did (RPBE in 4, and rev-vdW-DF2 in 2 if every adsorbate crowds every other), and wrongly in 3 of the 11 that didn't. It was off by 78 K (16%; +58 K) in 18 lowest reported temperatures of growth, against 47 K for guessing, and by 267 K (50%; +255 K) in 8 of decomposition, or 126 K (24%; +37 K) with graphite, against 86 K. Temperatures outside 50 to 650 °C count as those ends, and without graphite 9 of the 15 precursors didn't decompose below 650 °C. Most of the processes that grew the metal burn the ligands of Ru, Rh or Ir, and none confirms the model's growth from a chloride, or of a silicide or an aluminide. The model also missed our pass mark on published processes for Co, Cu, Ni, Pt, W and four nitrides, with no silicide or aluminide among them. They were listed beforehand, but the model was then changed after runs on closely related cycles, and a few weren't calculated. In rev-vdW-DF2 it grew the metal in 13 of 15 that did (7 if every adsorbate crowds every other, and 4 in RPBE), though two of those were only a Cu precursor's own decomposition. The count stayed at 13 until more of nitrogen's steps were added, which made it 14, but that came after these results had been seen, so the gain is no test. It grew the metal in just 2 of 12 more that had been set aside as poorer tests. It grew a conducting nitride in 2 of 10 that did, and only from 450 °C. Of 28 that gave an oxide, another nitride or nothing, it wrongly grew the conductor in 11 (4 with that crowding), and nothing in 14. With O₂ or O₃ as the only co-reactant, all 12 processes of Co, Cu, Ni and W really gave oxides, but it gave the metal in 7. It was off by a mean 122 K (23% of the absolute temperature; +89 K with its sign) in 11 lowest reported temperatures of growth, most of all on the nitrides, against 79 K for guessing their median. In 11 temperatures of decomposition, many only bounds and none on Cu or Ni, it was off by 264 K (51%; +264 K), or 135 K (26%; +84 K) with graphite, against 66 K. Those figures count as 650 °C the 2 that didn't grow below that, and the 7 that didn't decompose (1 with graphite)."], "members": [{"member": "Ir(100)", "note": "None up to 923 K in RPBE. Perhaps lower in rev-vdW-DF2, r²SCAN+rVV10 and optB88-vdW. The precursor's carbon has no sink in the model's main runs, so any that stays shuts the face, and limits the growth by assumption. A lack of deposition by the precursor alone, or a window's upper end, is therefore no sign that it's stable. In the other limit, if its carbon can also become graphite with no barrier, which may be too easy, the precursor alone first goes on depositing at 250 °C in rev-vdW-DF2. Only bare C atoms and chains become graphite, so any other fragments can jam the face, and delay that by over 100 K.", "rev-vdW-DF2": 323.0, "r²SCAN+rVV10": 323.0, "optB88-vdW": 323.0}, {"member": "Ir(111)", "note": "None up to 923 K in RPBE. Perhaps lower in rev-vdW-DF2, r²SCAN+rVV10 and optB88-vdW. The precursor's carbon has no sink in the model's main runs, so any that stays shuts the face, and limits the growth by assumption. A lack of deposition by the precursor alone, or a window's upper end, is therefore no sign that it's stable. In the other limit, if its carbon can also become graphite with no barrier, which may be too easy, the precursor alone first goes on depositing at 400 °C in rev-vdW-DF2. Only bare C atoms and chains become graphite, so any other fragments can jam the face, and delay that by over 100 K.", "rev-vdW-DF2": 323.0, "r²SCAN+rVV10": 323.0, "optB88-vdW": 323.0}, {"member": "Ir(211)", "note": "Perhaps lower in rev-vdW-DF2, r²SCAN+rVV10, optB88-vdW and RPBE. In the model all sites are alike, and each fragment and top has the best place that was found, so on this face every site can act as the step's edge, and the terraces have no paths of their own. As the precursor lands, a ligand already lets go of much of its hold on the metal, so its binding includes that, and its first barriers aren't those of the whole molecule. Whether a search finds such a form is partly chance, and can make similar precursors' binding differ by over 2 eV. The precursor's carbon has no sink in the model's main runs, so any that stays shuts the face, and limits the growth by assumption. A lack of deposition by the precursor alone, or a window's upper end, is therefore no sign that it's stable. In the other limit, if its carbon can also become graphite with no barrier, which may be too easy, the precursor alone first goes on depositing at 400 °C in rev-vdW-DF2. Only bare C atoms and chains become graphite, so any other fragments can jam the face, and delay that by over 100 K.", "rev-vdW-DF2": 323.0, "r²SCAN+rVV10": 323.0, "optB88-vdW": 323.0, "RPBE": 323.0}], "agreement": {"margin": 25.0, "all methods but RPBE": {"on_each_member's_sign": {"agree": 3, "disagree": 0}, "on_each_pair's_order": {"agree": 0, "disagree": 0, "too_close_to_tell": 3}}, "all methods": {"on_each_member's_sign": {"agree": 3, "disagree": 0}, "on_each_pair's_order": {"agree": 0, "disagree": 0, "too_close_to_tell": 3}}, "r²SCAN+rVV10 against rev-vdW-DF2": {"on_each_member's_sign": {"agree": 3, "disagree": 0}, "on_each_pair's_order": {"agree": 0, "disagree": 0, "too_close_to_tell": 3}, "mean_difference": 0.0, "mean_absolute_difference_as_percent_of_the_mean_size": 0.0, "mean_absolute_difference_in_changes_between_members_as_percent_of_their_mean_size": null}, "optB88-vdW against rev-vdW-DF2": {"on_each_member's_sign": {"agree": 3, "disagree": 0}, "on_each_pair's_order": {"agree": 0, "disagree": 0, "too_close_to_tell": 3}, "mean_difference": 0.0, "mean_absolute_difference_as_percent_of_the_mean_size": 0.0, "mean_absolute_difference_in_changes_between_members_as_percent_of_their_mean_size": null}}}, {"quantity": "the lowest temperature at which the precursor by itself goes on depositing if its carbon can also become graphite with no barrier, in K", "methods_and_checks": ["Our own mean-field simulations of thermal ALD on one face of the film, every 25 °C from 50 to 650 °C, with rate constants from plane-wave DFT: rev-vdW-DF2's structures and vibrations, and each functional's single points. Doses are 10 Pa of the precursor for 2 s and 100 Pa of each co-reactant for 10 s. optB88-vdW is close kin to rev-vdW-DF2, and RPBE has no dispersion, which can give a molecule a false barrier to landing. The model has only the film's own surface and buries free carbon only where a quantity says so, so it can miss the decomposition that ends a real window. It assumes that by-products never return, so that an uphill cycle can run, that a dose of Si or B limits itself, and that just one layer of a compound film can react in a cycle, and mixes freely. It also assumes that H and a co-reactant's own species don't crowd the precursor's, though in DFT's layers they do. Many windows rest on that, so a note gives rev-vdW-DF2's value with shared crowding where it differs. Each cycle has its own list of steps, whose choice can change a carbon-bearing precursor's growth hundreds of times, and decide whether there is any. A full layer can jam, since a step's products need their whole size in it, which can give a false lack of growth. Growth can be very sensitive to those sizes: making one residue 7% smaller cut one cycle's a hundredfold, and giving fragments that differ only in H their own sizes, in place of one, moved some onsets by over 200 K, in several functionals alike. Growth counts as the film's where it's near its composition, the precursor doesn't go on depositing with its residues, and no one foreign solid stays favoured, with over one atom a nm² of its foreign elements on the face, through all the doses (in unlimited growth, the precursor's) of the last cycle, or of most of the last ones where they swing. One usually is after some dose, so a real film may be impure. Growth doesn't count as self-limited where a longer dose of the precursor, or of a co-reactant with Al or Zn, was found to raise the deposit steeply, to several layers. All four functionals put every checked deposition from a halide, a carbonyl or RuO4 too far uphill, by about half of its enthalpy's mean size, so a lack of growth, or etching, may be false even where they agree. This model missed our pass mark against published processes (70% of each outcome right, and temperatures within 50 K, better than guessing their median and 75% in order). So did an earlier version, whose cases guided its changes. It ran at its own doses, on flat faces, and is fitted to no case, but wasn't built blind to any. Growth counted, self-limited or not, at any temperature that the paper tried, unless one foreign solid stayed favoured. The figures are rev-vdW-DF2's. Its new cases are too few for a pass. Of 6 processes that grew the metal, it grew it in 3, but all of those are just old cases with one more dose. In 6 that grew an oxide or a nitride, it grew no metal, but nothing else either. For 7 precursors, its temperatures of decomposition were a mean 219 K from the published ones (42% of the absolute temperature; +162 K with its sign), or 120 K (23%; +40 K) if their carbon can become graphite, against 85 K for guessing their median. Many of the published ones are only upper bounds, and one is disputed. On the old cases, which are no test of the changes, it grew the metal in 19 of the 24 that did (RPBE in 4, and rev-vdW-DF2 in 2 if every adsorbate crowds every other), and wrongly in 3 of the 11 that didn't. It was off by 78 K (16%; +58 K) in 18 lowest reported temperatures of growth, against 47 K for guessing, and by 267 K (50%; +255 K) in 8 of decomposition, or 126 K (24%; +37 K) with graphite, against 86 K. Temperatures outside 50 to 650 °C count as those ends, and without graphite 9 of the 15 precursors didn't decompose below 650 °C. Most of the processes that grew the metal burn the ligands of Ru, Rh or Ir, and none confirms the model's growth from a chloride, or of a silicide or an aluminide. The model also missed our pass mark on published processes for Co, Cu, Ni, Pt, W and four nitrides, with no silicide or aluminide among them. They were listed beforehand, but the model was then changed after runs on closely related cycles, and a few weren't calculated. In rev-vdW-DF2 it grew the metal in 13 of 15 that did (7 if every adsorbate crowds every other, and 4 in RPBE), though two of those were only a Cu precursor's own decomposition. The count stayed at 13 until more of nitrogen's steps were added, which made it 14, but that came after these results had been seen, so the gain is no test. It grew the metal in just 2 of 12 more that had been set aside as poorer tests. It grew a conducting nitride in 2 of 10 that did, and only from 450 °C. Of 28 that gave an oxide, another nitride or nothing, it wrongly grew the conductor in 11 (4 with that crowding), and nothing in 14. With O₂ or O₃ as the only co-reactant, all 12 processes of Co, Cu, Ni and W really gave oxides, but it gave the metal in 7. It was off by a mean 122 K (23% of the absolute temperature; +89 K with its sign) in 11 lowest reported temperatures of growth, most of all on the nitrides, against 79 K for guessing their median. In 11 temperatures of decomposition, many only bounds and none on Cu or Ni, it was off by 264 K (51%; +264 K), or 135 K (26%; +84 K) with graphite, against 66 K. Those figures count as 650 °C the 2 that didn't grow below that, and the 7 that didn't decompose (1 with graphite)."], "members": [{"member": "Ir(100)", "note": "No temperature can be given in RPBE. With shared crowding, 573 K. The precursor's carbon has no sink in the model's main runs, so any that stays shuts the face, and limits the growth by assumption. A lack of deposition by the precursor alone, or a window's upper end, is therefore no sign that it's stable. In the other limit, if its carbon can also become graphite with no barrier, which may be too easy, the precursor alone first goes on depositing at 250 °C in rev-vdW-DF2. Only bare C atoms and chains become graphite, so any other fragments can jam the face, and delay that by over 100 K.", "rev-vdW-DF2": 523.0, "r²SCAN+rVV10": 573.0, "optB88-vdW": 523.0}, {"member": "Ir(111)", "note": "No temperature can be given in RPBE. The precursor's carbon has no sink in the model's main runs, so any that stays shuts the face, and limits the growth by assumption. A lack of deposition by the precursor alone, or a window's upper end, is therefore no sign that it's stable. In the other limit, if its carbon can also become graphite with no barrier, which may be too easy, the precursor alone first goes on depositing at 400 °C in rev-vdW-DF2. Only bare C atoms and chains become graphite, so any other fragments can jam the face, and delay that by over 100 K.", "rev-vdW-DF2": 673.0, "r²SCAN+rVV10": 698.0, "optB88-vdW": 673.0}, {"member": "Ir(211)", "note": "Perhaps lower in r²SCAN+rVV10. In the model all sites are alike, and each fragment and top has the best place that was found, so on this face every site can act as the step's edge, and the terraces have no paths of their own. As the precursor lands, a ligand already lets go of much of its hold on the metal, so its binding includes that, and its first barriers aren't those of the whole molecule. Whether a search finds such a form is partly chance, and can make similar precursors' binding differ by over 2 eV. The precursor's carbon has no sink in the model's main runs, so any that stays shuts the face, and limits the growth by assumption. A lack of deposition by the precursor alone, or a window's upper end, is therefore no sign that it's stable. In the other limit, if its carbon can also become graphite with no barrier, which may be too easy, the precursor alone first goes on depositing at 400 °C in rev-vdW-DF2. Only bare C atoms and chains become graphite, so any other fragments can jam the face, and delay that by over 100 K.", "rev-vdW-DF2": 673.0, "r²SCAN+rVV10": 323.0, "optB88-vdW": 673.0, "RPBE": 623.0}], "agreement": {"margin": 25.0, "all methods but RPBE": {"on_each_member's_sign": {"agree": 3, "disagree": 0}, "on_each_pair's_order": {"agree": 1, "disagree": 1, "too_close_to_tell": 1}}, "all methods": {"on_each_member's_sign": {"agree": 3, "disagree": 0}, "on_each_pair's_order": {"agree": 1, "disagree": 1, "too_close_to_tell": 1}}, "r²SCAN+rVV10 against rev-vdW-DF2": {"on_each_member's_sign": {"agree": 3, "disagree": 0}, "on_each_pair's_order": {"agree": 1, "disagree": 1, "too_close_to_tell": 1}, "mean_difference": -91.7, "mean_absolute_difference_as_percent_of_the_mean_size": 22.7, "mean_absolute_difference_in_changes_between_members_as_percent_of_their_mean_size": 266.7}, "optB88-vdW against rev-vdW-DF2": {"on_each_member's_sign": {"agree": 3, "disagree": 0}, "on_each_pair's_order": {"agree": 2, "disagree": 0, "too_close_to_tell": 1}, "mean_difference": 0.0, "mean_absolute_difference_as_percent_of_the_mean_size": 0.0, "mean_absolute_difference_in_changes_between_members_as_percent_of_their_mean_size": 0.0}}}, {"quantity": "the width of the film's window of self-limited growth up to 400 °C, in K (25 for each temperature in it)", "methods_and_checks": ["Our own mean-field simulations of thermal ALD on one face of the film, every 25 °C from 50 to 650 °C, with rate constants from plane-wave DFT: rev-vdW-DF2's structures and vibrations, and each functional's single points. Doses are 10 Pa of the precursor for 2 s and 100 Pa of each co-reactant for 10 s. optB88-vdW is close kin to rev-vdW-DF2, and RPBE has no dispersion, which can give a molecule a false barrier to landing. The model has only the film's own surface and buries free carbon only where a quantity says so, so it can miss the decomposition that ends a real window. It assumes that by-products never return, so that an uphill cycle can run, that a dose of Si or B limits itself, and that just one layer of a compound film can react in a cycle, and mixes freely. It also assumes that H and a co-reactant's own species don't crowd the precursor's, though in DFT's layers they do. Many windows rest on that, so a note gives rev-vdW-DF2's value with shared crowding where it differs. Each cycle has its own list of steps, whose choice can change a carbon-bearing precursor's growth hundreds of times, and decide whether there is any. A full layer can jam, since a step's products need their whole size in it, which can give a false lack of growth. Growth can be very sensitive to those sizes: making one residue 7% smaller cut one cycle's a hundredfold, and giving fragments that differ only in H their own sizes, in place of one, moved some onsets by over 200 K, in several functionals alike. Growth counts as the film's where it's near its composition, the precursor doesn't go on depositing with its residues, and no one foreign solid stays favoured, with over one atom a nm² of its foreign elements on the face, through all the doses (in unlimited growth, the precursor's) of the last cycle, or of most of the last ones where they swing. One usually is after some dose, so a real film may be impure. Growth doesn't count as self-limited where a longer dose of the precursor, or of a co-reactant with Al or Zn, was found to raise the deposit steeply, to several layers. All four functionals put every checked deposition from a halide, a carbonyl or RuO4 too far uphill, by about half of its enthalpy's mean size, so a lack of growth, or etching, may be false even where they agree. This model missed our pass mark against published processes (70% of each outcome right, and temperatures within 50 K, better than guessing their median and 75% in order). So did an earlier version, whose cases guided its changes. It ran at its own doses, on flat faces, and is fitted to no case, but wasn't built blind to any. Growth counted, self-limited or not, at any temperature that the paper tried, unless one foreign solid stayed favoured. The figures are rev-vdW-DF2's. Its new cases are too few for a pass. Of 6 processes that grew the metal, it grew it in 3, but all of those are just old cases with one more dose. In 6 that grew an oxide or a nitride, it grew no metal, but nothing else either. For 7 precursors, its temperatures of decomposition were a mean 219 K from the published ones (42% of the absolute temperature; +162 K with its sign), or 120 K (23%; +40 K) if their carbon can become graphite, against 85 K for guessing their median. Many of the published ones are only upper bounds, and one is disputed. On the old cases, which are no test of the changes, it grew the metal in 19 of the 24 that did (RPBE in 4, and rev-vdW-DF2 in 2 if every adsorbate crowds every other), and wrongly in 3 of the 11 that didn't. It was off by 78 K (16%; +58 K) in 18 lowest reported temperatures of growth, against 47 K for guessing, and by 267 K (50%; +255 K) in 8 of decomposition, or 126 K (24%; +37 K) with graphite, against 86 K. Temperatures outside 50 to 650 °C count as those ends, and without graphite 9 of the 15 precursors didn't decompose below 650 °C. Most of the processes that grew the metal burn the ligands of Ru, Rh or Ir, and none confirms the model's growth from a chloride, or of a silicide or an aluminide. The model also missed our pass mark on published processes for Co, Cu, Ni, Pt, W and four nitrides, with no silicide or aluminide among them. They were listed beforehand, but the model was then changed after runs on closely related cycles, and a few weren't calculated. In rev-vdW-DF2 it grew the metal in 13 of 15 that did (7 if every adsorbate crowds every other, and 4 in RPBE), though two of those were only a Cu precursor's own decomposition. The count stayed at 13 until more of nitrogen's steps were added, which made it 14, but that came after these results had been seen, so the gain is no test. It grew the metal in just 2 of 12 more that had been set aside as poorer tests. It grew a conducting nitride in 2 of 10 that did, and only from 450 °C. Of 28 that gave an oxide, another nitride or nothing, it wrongly grew the conductor in 11 (4 with that crowding), and nothing in 14. With O₂ or O₃ as the only co-reactant, all 12 processes of Co, Cu, Ni and W really gave oxides, but it gave the metal in 7. It was off by a mean 122 K (23% of the absolute temperature; +89 K with its sign) in 11 lowest reported temperatures of growth, most of all on the nitrides, against 79 K for guessing their median. In 11 temperatures of decomposition, many only bounds and none on Cu or Ni, it was off by 264 K (51%; +264 K), or 135 K (26%; +84 K) with graphite, against 66 K. Those figures count as 650 °C the 2 that didn't grow below that, and the 7 that didn't decompose (1 with graphite)."], "members": [{"member": "Ir(100)", "note": "The precursor's carbon has no sink in the model's main runs, so any that stays shuts the face, and limits the growth by assumption. A lack of deposition by the precursor alone, or a window's upper end, is therefore no sign that it's stable. In the other limit, if its carbon can also become graphite with no barrier, which may be too easy, the precursor alone first goes on depositing at 250 °C in rev-vdW-DF2. Only bare C atoms and chains become graphite, so any other fragments can jam the face, and delay that by over 100 K. At 350 °C in r²SCAN+rVV10 the cycles don't settle, but swing, and their mean is given. Such swings need the model's uniform layer, and may not be real.", "rev-vdW-DF2": 0.0, "r²SCAN+rVV10": 0.0, "optB88-vdW": 0.0, "RPBE": 0.0}, {"member": "Ir(111)", "note": "With shared crowding, 25 K. The precursor's carbon has no sink in the model's main runs, so any that stays shuts the face, and limits the growth by assumption. A lack of deposition by the precursor alone, or a window's upper end, is therefore no sign that it's stable. In the other limit, if its carbon can also become graphite with no barrier, which may be too easy, the precursor alone first goes on depositing at 400 °C in rev-vdW-DF2. Only bare C atoms and chains become graphite, so any other fragments can jam the face, and delay that by over 100 K.", "rev-vdW-DF2": 0.0, "r²SCAN+rVV10": 0.0, "optB88-vdW": 0.0, "RPBE": 0.0}, {"member": "Ir(211)", "note": "In the model all sites are alike, and each fragment and top has the best place that was found, so on this face every site can act as the step's edge, and the terraces have no paths of their own. As the precursor lands, a ligand already lets go of much of its hold on the metal, so its binding includes that, and its first barriers aren't those of the whole molecule. Whether a search finds such a form is partly chance, and can make similar precursors' binding differ by over 2 eV. The precursor's carbon has no sink in the model's main runs, so any that stays shuts the face, and limits the growth by assumption. A lack of deposition by the precursor alone, or a window's upper end, is therefore no sign that it's stable. In the other limit, if its carbon can also become graphite with no barrier, which may be too easy, the precursor alone first goes on depositing at 400 °C in rev-vdW-DF2. Only bare C atoms and chains become graphite, so any other fragments can jam the face, and delay that by over 100 K. ", "rev-vdW-DF2": 0.0, "r²SCAN+rVV10": 0.0, "optB88-vdW": 0.0, "RPBE": 0.0}], "agreement": {"margin": 25.0, "all methods but RPBE": {"on_each_member's_sign": {"agree": 0, "disagree": 0, "too_close_to_tell": 3}, "on_each_pair's_order": {"agree": 0, "disagree": 0, "too_close_to_tell": 3}}, "all methods": {"on_each_member's_sign": {"agree": 0, "disagree": 0, "too_close_to_tell": 3}, "on_each_pair's_order": {"agree": 0, "disagree": 0, "too_close_to_tell": 3}}, "r²SCAN+rVV10 against rev-vdW-DF2": {"on_each_member's_sign": {"agree": 0, "disagree": 0, "too_close_to_tell": 3}, "on_each_pair's_order": {"agree": 0, "disagree": 0, "too_close_to_tell": 3}, "mean_difference": 0.0, "mean_absolute_difference_as_percent_of_the_mean_size": null, "mean_absolute_difference_in_changes_between_members_as_percent_of_their_mean_size": null}, "optB88-vdW against rev-vdW-DF2": {"on_each_member's_sign": {"agree": 0, "disagree": 0, "too_close_to_tell": 3}, "on_each_pair's_order": {"agree": 0, "disagree": 0, "too_close_to_tell": 3}, "mean_difference": 0.0, "mean_absolute_difference_as_percent_of_the_mean_size": null, "mean_absolute_difference_in_changes_between_members_as_percent_of_their_mean_size": null}, "RPBE against rev-vdW-DF2": {"on_each_member's_sign": {"agree": 0, "disagree": 0, "too_close_to_tell": 3}, "on_each_pair's_order": {"agree": 0, "disagree": 0, "too_close_to_tell": 3}, "mean_difference": 0.0, "mean_absolute_difference_as_percent_of_the_mean_size": null, "mean_absolute_difference_in_changes_between_members_as_percent_of_their_mean_size": null}}}]}